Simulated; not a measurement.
{"material": "Pnnm FeP₂(001) on C2/c Nb₂O₅(100)", "family": "junctions of semiconductors and insulators", "design": {"substrate": "Nb2O5", "film": "FeP2", "fit": 1}, "method": "One abrupt interface between two stoichiometric slabs in vacuum, at 0 K, with the film strained to the substrate. Indices are on the axes of each space group's standard setting. Each crystal was relaxed beforehand in r²SCAN+rVV10 in VASP. The learned potential PET-MAD ranked its faces and endings, and with D3 chose the arrangement, and but for magnetic metals and some other magnets set the film's thinning and inner displacements and each slab's far face, which DFT holds as they are. r²SCAN+rVV10 in our DFT code (PAW, 480 eV, dipole correction) relaxed up to 6 Å on each side of the interface, and the same atoms of each slab alone, for up to three pairs of endings. The values are those of the pair with the highest work of separation less the cost of its two cuts, which is the potential's less what the bare slabs gain in DFT. Band edges are those of the unstrained bulk crystals in HSE06, plus any spin–orbit shift from r²SCAN in VASP, lined up by the atoms' potentials in each slab's middle, and followed to the interface along any field there.", "check_against_measurements": {"summary": "The valence offsets were compared with published measurements on 103 pairs, whatever face was measured, and the conduction offsets on 40, many of them derived from measured gaps. They were 0.91 and 0.93 eV off (root mean square). Half of the valence offsets were within 0.38 eV, but 19 missed by over 1 eV, and the worst by 3.9 eV. Sorted afterwards, those with a face that is said to be made neutral by a partly filled plane, or with a warning of a field, did no better than predicting no change, and those with a gap of over 6 eV were about 1.2 eV off. The work and the dipole are unchecked. About a fifth of the library was added after this comparison: most of its magnets, ordered alloys and semimetals, every crystal of over 24 atoms, and those with Pr, Nd or a noble gas.", "properties": {"valence offset": {"bar": "missed, with a mean error in a change of 0.92 eV, against a bar of 0.35 and 1.76 for predicting no change", "least_change_taken_as_resolved": "0.95 eV"}, "conduction offset": {"bar": "missed, with a mean error in a change of 0.70 eV, against a bar of 0.35 and 1.42 for predicting no change", "least_change_taken_as_resolved": "0.95 eV"}}}, "known_limit": "Our DFT code often warns that a k-mesh, which is shifted off Γ, lacks the crystal's symmetry. For 107 bulk crystals with that warning, the HSE06 gaps were within 0.1 eV of VASP's. Its effect on the slabs is untested.", "warnings": ["Nothing tests how far the two crystals would react in time, or whether this interface could be grown. Other faces, endings or oxygen contents can give very different values."], "caution": "Some of these results are doubtful; see the notes after them.", "substrate": {"formula": "Nb2O5", "space_group": "C2/c", "lattice_lengths_A": [12.77, 4.868, 5.545], "face": "(100)", "cells_in_the_ending": 1, "outer_planes_before_relaxing": "O₂, Nb₂ at 0.8 Å, O₂ at 1.2 Å, O₂ at 2.5 Å", "on_the_relaxed_bare_face": "each element's outermost atom lies at a depth of 0.0 Å for O and 0.8 Å for Nb", "hse06_gap_eV": 4.11, "r2scan_rvv10_gap_without_spin_orbit_coupling_eV": 3.09, "spin_orbit_coupling_included": true, "bare_ionisation_energy_eV": 8.82, "bare_electron_affinity_eV": 4.72}, "film": {"formula": "FeP2", "space_group": "Pnnm", "lattice_lengths_A": [4.918, 5.621, 2.711], "face": "(001)", "cells_in_the_ending": 1, "outer_planes_before_relaxing": "FeP₂, FeP₂ at 1.4 Å, FeP₂ at 2.7 Å", "on_the_relaxed_bare_face": "each element's outermost atom lies at a depth of 0.0 Å for P and 0.0 Å for Fe", "note": "The lattice lengths are the unstrained crystal's, and the bare levels the strained film's.", "hse06_gap_eV": 1.61, "r2scan_rvv10_gap_without_spin_orbit_coupling_eV": 0.68, "spin_orbit_coupling_included": false, "bare_ionisation_energy_eV": 5.71, "bare_electron_affinity_eV": 4.1}, "fit": "1 cell of FeP₂(001) on 1 of Nb₂O₅(100), with [100] along [010], in 27.0 Å² and 93 atoms; the film is strained by −1.0% and −1.4% in the plane and +1.0% along its normal", "values": {"valence_offset_eV": 2.68, "conduction_offset_eV": 0.19, "work_of_separation_J_per_m2": 1.68, "shortest_distance_across_A": 1.72, "interface_dipole_eV": -0.43, "alignment": "staggered (type II), with the lower conduction edge in Nb₂O₅ and the higher valence edge in FeP₂"}, "standard_errors": {}, "definitions": {"valence_offset_eV": "The film's valence edge less the substrate's.", "conduction_offset_eV": "The film's conduction edge less the substrate's.", "work_of_separation_J_per_m2": "The energy to part the interface into two relaxed slabs, with the film still strained.", "shortest_distance_across_A": "The shortest distance between an atom of the substrate and one of the film.", "interface_dipole_eV": "How far joining raises the film's levels against the substrate's, from where a common vacuum level puts them."}, "search": ["the learned potential PET-MAD, with D3's dispersion, relaxed 32 placings, and has a work of separation of 1.70 J/m² for this one", "Nb₂O₅ ends, before relaxing and in one cell of its face, in O₂, Nb₂ at 0.8 Å, O₂ at 1.2 Å, O₂ at 2.5 Å", "FeP₂ ends, before relaxing and in one cell of its face, in FeP₂, FeP₂ at 1.4 Å, FeP₂ at 2.7 Å"], "other_endings": [], "bonding": "shortest distance across 1.72 Å (P–O, the film's atom first); contacts within 1.17 times their covalent radii and 0.7 Å of both atoms' shortest: P–O 3.7 per nm² at 1.72 Å, Fe–O 3.7 per nm² at 1.85 Å, P–Nb 3.7 per nm² at 2.44 Å", "structure": {"cell_A": [[4.868, 0.0, 0.0], [0.0, 5.545, 0.0], [0.0, 0.0, 56.0]], "symbols": "O O Nb Nb O O O O O O Nb Nb O O O O Nb Nb O O O O O O Nb Nb O O O O Nb Nb O O O O O O Nb Nb O O Fe P P Fe P P Fe P P Fe P P Fe P P Fe P P Fe P P Fe P P Fe P P Fe P P Fe P P Fe P P Fe P P Fe P P Fe P P Fe P P Fe P P", "substrate_atoms": 42, "positions_from_the_learned_potential_A": [[0.14, 5.12, 7.49], [4.73, 2.35, 7.49], [1.08, 3.54, 8.29], [3.78, 0.77, 8.29], [2.33, 2.12, 8.27], [2.54, 4.9, 8.27], [4.35, 0.87, 10.08], [0.51, 3.64, 10.08], [2.71, 2.78, 11.42], [2.15, 0.01, 11.42], [3.68, 1.32, 11.82], [1.18, 4.09, 11.82], [4.52, 4.97, 12.62], [0.35, 2.2, 12.62], [2.79, 1.14, 13.72], [2.08, 3.91, 13.72], [3.61, 4.81, 14.53], [1.26, 2.03, 14.53], [4.59, 3.34, 14.91], [0.28, 0.57, 14.91], [1.95, 2.5, 16.25], [2.92, 5.27, 16.25], [0.28, 4.43, 17.59], [4.59, 1.66, 17.59], [1.26, 2.97, 17.97], [3.61, 0.19, 17.97], [2.08, 1.09, 18.79], [2.79, 3.86, 18.79], [0.33, 2.8, 19.91], [4.5, 0.01, 19.9], [1.21, 0.9, 20.59], [3.69, 3.69, 20.75], [2.13, 4.99, 21.1], [2.67, 2.24, 21.14], [4.26, 4.12, 22.54], [0.36, 1.31, 22.35], [2.59, 0.36, 24.0], [2.05, 3.11, 23.98], [3.54, 4.15, 24.35], [1.1, 1.45, 23.99], [4.59, 2.6, 25.0], [0.19, 0.02, 25.14], [3.8, 2.5, 48.48], [3.0, 4.5, 48.51], [4.6, 0.51, 48.5], [1.37, 5.27, 47.25], [0.53, 3.23, 47.28], [2.2, 1.77, 47.28], [3.8, 2.5, 45.84], [2.96, 4.54, 45.87], [4.64, 0.46, 45.87], [1.37, 5.27, 44.5], [0.53, 3.22, 44.51], [2.2, 1.78, 44.51], [3.8, 2.5, 43.16], [2.97, 4.55, 43.15], [4.64, 0.45, 43.15], [1.37, 5.27, 41.78], [0.53, 3.22, 41.79], [2.2, 1.77, 41.79], [3.8, 2.5, 40.42], [2.97, 4.55, 40.42], [4.64, 0.45, 40.42], [1.37, 5.27, 39.05], [0.53, 3.22, 39.05], [2.2, 1.77, 39.05], [3.8, 2.5, 37.68], [2.97, 4.55, 37.68], [4.64, 0.45, 37.68], [1.37, 5.27, 36.31], [0.53, 3.22, 36.31], [2.2, 1.77, 36.31], [3.8, 2.5, 34.94], [2.97, 4.55, 34.94], [4.64, 0.45, 34.94], [1.37, 5.27, 33.57], [0.53, 3.22, 33.57], [2.2, 1.77, 33.57], [3.8, 2.5, 32.2], [2.97, 4.55, 32.2], [4.64, 0.45, 32.2], [1.37, 5.27, 30.87], [0.52, 3.22, 30.83], [2.2, 1.78, 30.83], [3.8, 2.5, 29.5], [2.95, 4.55, 29.5], [4.64, 0.46, 29.5], [1.36, 5.27, 28.17], [0.52, 3.23, 28.07], [2.23, 1.78, 28.01], [3.86, 2.53, 26.74], [2.91, 4.53, 26.8], [4.63, 0.4, 26.74]], "relaxed_positions_A": [[0.14, 5.12, 7.49], [4.73, 2.35, 7.49], [1.08, 3.54, 8.29], [3.78, 0.77, 8.29], [2.33, 2.12, 8.27], [2.54, 4.9, 8.27], [4.35, 0.87, 10.08], [0.51, 3.64, 10.08], [2.71, 2.78, 11.42], [2.15, 0.01, 11.42], [3.68, 1.32, 11.82], [1.18, 4.09, 11.82], [4.52, 4.97, 12.62], [0.35, 2.2, 12.62], [2.79, 1.14, 13.72], [2.08, 3.91, 13.72], [3.61, 4.81, 14.53], [1.26, 2.03, 14.53], [4.59, 3.34, 14.91], [0.28, 0.57, 14.91], [1.95, 2.5, 16.25], [2.92, 5.27, 16.25], [0.28, 4.43, 17.59], [4.59, 1.66, 17.59], [1.26, 2.97, 17.97], [3.61, 0.19, 17.97], [2.08, 1.09, 18.79], [2.79, 3.86, 18.79], [0.33, 2.81, 19.9], [4.5, 0.01, 19.89], [1.2, 0.93, 20.61], [3.71, 3.71, 20.81], [2.14, 5.01, 21.08], [2.65, 2.25, 21.14], [4.27, 4.11, 22.53], [0.33, 1.31, 22.33], [2.59, 0.35, 23.88], [2.03, 3.09, 24.06], [3.53, 4.12, 24.45], [1.11, 1.4, 23.97], [4.57, 2.52, 25.0], [0.23, -0.0, 25.15], [3.86, 2.53, 48.52], [3.06, 4.53, 48.55], [4.65, 0.54, 48.54], [1.42, 5.3, 47.28], [0.59, 3.26, 47.31], [2.26, 1.8, 47.31], [3.85, 2.53, 45.87], [3.02, 4.57, 45.9], [4.69, 0.49, 45.9], [1.42, 5.3, 44.54], [0.58, 3.25, 44.55], [2.26, 1.81, 44.55], [3.85, 2.53, 43.19], [3.02, 4.58, 43.19], [4.69, 0.48, 43.19], [1.42, 5.3, 41.82], [0.59, 3.25, 41.82], [2.25, 1.8, 41.82], [3.85, 2.53, 40.45], [3.02, 4.58, 40.45], [4.69, 0.48, 40.45], [1.42, 5.3, 39.08], [0.59, 3.25, 39.08], [2.25, 1.8, 39.08], [3.85, 2.53, 37.71], [3.02, 4.58, 37.71], [4.69, 0.48, 37.71], [1.42, 5.3, 36.34], [0.59, 3.25, 36.35], [2.25, 1.8, 36.34], [3.85, 2.53, 34.98], [3.02, 4.58, 34.97], [4.69, 0.48, 34.97], [1.42, 5.3, 33.6], [0.59, 3.25, 33.61], [2.25, 1.8, 33.61], [3.85, 2.53, 32.24], [3.02, 4.58, 32.24], [4.69, 0.48, 32.24], [1.42, 5.3, 30.88], [0.58, 3.26, 30.88], [2.26, 1.8, 30.87], [3.86, 2.53, 29.5], [3.02, 4.58, 29.52], [4.69, 0.48, 29.53], [1.41, 5.31, 28.19], [0.58, 3.27, 28.13], [2.29, 1.81, 28.08], [3.94, 2.53, 26.74], [2.93, 4.61, 26.77], [4.71, 0.38, 26.78]], "largest_force_eV_per_A": 0.068}, "notes_on_the_results": {"warnings": ["Alone, the slab of FeP₂ has states deep in its gap, as a face that isn't fully reconstructed does. Its bare levels, the dipole and the work may therefore be far from a real surface's, and so may the line-up where the crystals hardly bond.", "The joined cell has next to no gap in r²SCAN, so the offsets depend on how the states there are filled."]}, "run_times": ["structure search with the learned potential PET-MAD and D3 (93 atoms): 197 s on 16 vCPUs (Intel Xeon).", "r²SCAN+rVV10 potentials and edges of a bulk crystal in our DFT code, 2 runs (6 to 14 atoms): 7 to 8 s each on 16 vCPUs (AMD EPYC, Intel Xeon).", "HSE06 band edges of a bulk crystal in our DFT code, 2 runs (6 to 14 atoms): 6 to 19 s each on 16 vCPUs (AMD EPYC, Intel Xeon).", "r²SCAN+rVV10 relaxation of a slab in our DFT code, 3 runs (42 to 93 atoms): 129 to 1,247 s each on 16 vCPUs (Intel Xeon).", "r²SCAN+rVV10 single point of a slab in our DFT code, 3 runs (42 to 93 atoms): 54 to 279 s each on 16 vCPUs (Intel Xeon)."]}